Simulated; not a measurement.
{"formula": "Nb2Te9", "space_group": "P-1", "property": "Bader charges", "method": {"name": "r²SCAN+rVV10, with Bader's analysis of the density", "program": "our DFT code", "known_error": "In our tests on over 100 crystals, our DFT code's and VASP's mean charges of an element differed by 0.01 e in the median, and by about 0.3 e at most, in perchlorates, where our DFT code's match a calculation with all the electrons."}, "notes": ["Sites are numbered by element in the order of the structure's list, and are given only where an element's atoms differ by 0.05 e or more.", "A Bader charge is not an oxidation state: in a salt it's usually smaller, and in an alloy it also counts how the atoms share the space.", "Our own script averages the atoms' charges, and gives any maximum of the density on a bond between two like atoms of a non-metal or metalloid to those atoms.", "The values leave out spin–orbit coupling.", "The remaining notes are on the crystal's structure and ground state.", "Without spin–orbit coupling, a narrow gap in r²SCAN+rVV10 of a compound of Sb, Te, Hg or Tl can be too wide as well as too narrow."], "values": {"mean_charges_e": {"Nb": 1.19, "Te": -0.26}, "charges_of_unlike_sites_e": {"Te1": -0.2, "Te2": -0.26, "Te3": -0.32, "Te4": -0.27, "Te5": -0.29, "Te6": -0.25, "Te7": -0.31, "Te8": -0.29, "Te9": -0.18}, "mean_basin_volumes_Å3": {"Nb": 14.9, "Te": 36.6}}, "structure": {"cell": {"a": 9.001, "b": 8.99, "c": 9.113, "alpha": 99.9, "beta": 94.48, "gamma": 92.22}, "sites": [["Nb", "2i", 0.0796, 0.1341, 0.1021], ["Nb", "2i", 0.4158, 0.4022, 0.3665], ["Te", "2i", 0.0616, 0.5932, 0.7794], ["Te", "2i", 0.076, 0.8349, 0.1736], ["Te", "2i", 0.1202, 0.2803, 0.4201], ["Te", "2i", 0.1773, 0.0157, 0.815], ["Te", "2i", 0.2347, 0.4225, 0.0908], ["Te", "2i", 0.3058, 0.6798, 0.5111], ["Te", "2i", 0.3909, 0.0866, 0.203], ["Te", "2i", 0.4565, 0.3074, 0.6518], ["Te", "2i", 0.4606, 0.6914, 0.9144]], "relaxed_in": "r²SCAN+rVV10", "starting_structure": "a guess, made by putting other elements into another crystal's structure, and relaxing or resizing it with learned potentials"}, "ground_state": {"method": "r²SCAN+rVV10", "program": "our DFT code", "energy_above_hull_meV_per_atom": 19, "magnetic_order": "none"}, "run_times": {"this_property": ["Our DFT code, r²SCAN+rVV10 single point with Bader charges (22 atoms, 60 k-points): 41 s on 16 vCPUs (AMD EPYC)."]}}